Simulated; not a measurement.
{"material": "Fd-3m YRh₂(100) on Pnma CaSnO₃(100)", "family": "metals on semiconductors and insulators", "design": {"substrate": "CaSnO3", "film": "YRh2", "fit": 1}, "method": "One abrupt interface between two stoichiometric slabs in vacuum, at 0 K, with the film strained to the substrate. Indices are on the axes of each space group's standard setting. Each crystal was relaxed beforehand in r²SCAN+rVV10 in VASP. The learned potential PET-MAD ranked its faces and endings, and with D3 chose the arrangement, and but for magnetic metals and some other magnets set the film's thinning and inner displacements and each slab's far face, which DFT holds as they are. r²SCAN+rVV10 in our DFT code (PAW, 480 eV, dipole correction) relaxed up to 6 Å on each side of the interface, and the same atoms of each slab alone, for up to three pairs of endings. The values are those of the pair with the highest work of separation less the cost of its two cuts, which is the potential's less what the bare slabs gain in DFT. Band edges are those of the unstrained bulk crystals in HSE06, plus any spin–orbit shift from r²SCAN in VASP, lined up by the atoms' potentials in each slab's middle, and followed to the interface along any field there.", "check_against_measurements": {"summary": "The barriers were compared with published measurements on 249 pairs, whatever face was measured and with a pair's two barriers related by its measured gap, and were 0.45 eV off for electrons and 0.53 for holes (root mean square), with the largest misses on wide gaps. Their differences between two substrates under one metal beat predicting none, though for electrons only narrowly without the gaps of over 5 eV, but those between two metals on one substrate didn't: they were 0.44 eV off against 0.38, though 70% of those measured at 0.2 eV or more had the right sign. The works were compared with those of 62 pairs, mostly from liquid drops on ceramics or glass and then raised by 28% (the median by which the solid metals' calculated surface energies exceed their liquids' measured surface tensions), and were 0.76 J/m² too high on average, most of all on nitrides, SiC and diamond, and their differences were worse than predicting none (1.04 against 0.54 J/m²). The dipole is unchecked. Where two metals' barriers were calculated to differ by 0.65 eV or more, the measured difference was typically a third of that, so a ranking of metals is the calculation's, and may not hold in real contacts. The 25 electron barriers that were calculated at 0.6 eV or less, with 1.5 eV or more for holes, were 0.5 eV too low on average. About a fifth of the library was added after this comparison: most of its magnets, ordered alloys and semimetals, every crystal of over 24 atoms, and those with Pr, Nd or a noble gas. Eleven electron barriers with those metals, seven of them Cr's, were then 0.77 eV off, or 0.43 without Cr on BN, which was 2.2 eV too low. Three more were stopped unfinished.", "properties": {"electron barrier": {"bar": "missed, with an error in a change of substrate of 0.63 eV, against a bar of 0.40 and 1.31 for predicting no change", "least_change_taken_as_resolved": "0.65 eV"}, "hole barrier": {"bar": "missed, with an error in a change of substrate of 0.80 eV, against a bar of 0.40 and 1.71 for predicting no change", "least_change_taken_as_resolved": "0.8 eV"}}, "failed": {"a barrier's change between two metals on one substrate": "an error of 0.44 eV, against a bar of 0.40 and 0.38 for predicting no change", "work of separation": "an error in a change of 1.04 J/m², against a bar of 0.45 and 0.54 for predicting no change"}}, "known_limit": "Against measurements of liquid metals on crystals with a gap, this method's works of separation did worse than predicting no change. They are those of ideal, clean faces, and can be many times the measured ones, above all on diamond, SiC and nitrides.", "warnings": ["Nothing tests how far the two crystals would react in time, or whether this interface could be grown. Other faces, endings or oxygen contents can give very different values."], "caution": "Some of these results are doubtful; see the notes after them.", "substrate": {"formula": "CaSnO3", "space_group": "Pnma", "lattice_lengths_A": [5.683, 7.885, 5.51], "face": "(100)", "cells_in_the_ending": 1, "outer_planes_before_relaxing": "O₂, CaO at 0.9 Å, Sn₂O at 1.2 Å, Ca at 1.4 Å", "on_the_relaxed_bare_face": "each element's outermost atom lies at a depth of 0.0 Å for O, 0.6 Å for Ca and 1.0 Å for Sn", "hse06_gap_eV": 4.21, "r2scan_rvv10_gap_without_spin_orbit_coupling_eV": 3.25, "spin_orbit_coupling_included": true, "bare_ionisation_energy_eV": 8.12, "bare_electron_affinity_eV": 3.91}, "film": {"formula": "YRh2", "space_group": "Fd-3m", "lattice_lengths_A": [7.482, 7.482, 7.482], "face": "(100)", "cells_in_the_ending": 1, "outer_planes_before_relaxing": "Y, Rh₂ at 0.9 Å, Y at 1.9 Å, Rh₂ at 2.8 Å", "on_the_relaxed_bare_face": "each element's outermost atom lies at a depth of 0.0 Å for Y and 0.9 Å for Rh", "note": "The lattice lengths are the unstrained crystal's, and the bare levels the strained film's.", "bare_work_function_eV": 3.18}, "fit": "3 cells of YRh₂(100) on 2 of CaSnO₃(100), with [011] along [001], in 86.9 Å² and 203 atoms; the film is strained by +4.2% and −0.6% in the plane and −2.0% along its normal", "values": {"electron_barrier_eV": 0.76, "hole_barrier_eV": 3.45, "work_of_separation_J_per_m2": 2.82, "shortest_distance_across_A": 2.12, "interface_dipole_eV": -1.49}, "standard_errors": {}, "definitions": {"electron_barrier_eV": "The substrate's conduction edge less the Fermi level.", "hole_barrier_eV": "The Fermi level less the substrate's valence edge.", "work_of_separation_J_per_m2": "The energy to part the interface into two relaxed slabs, with the film still strained.", "shortest_distance_across_A": "The shortest distance between an atom of the substrate and one of the film.", "interface_dipole_eV": "How far joining raises the film's levels against the substrate's, from where a common vacuum level puts them."}, "search": ["the learned potential PET-MAD, with D3's dispersion, relaxed 32 placings of 3 pairs of endings, and has a work of separation of 2.84 J/m² for this one", "CaSnO₃ ends, before relaxing and in one cell of its face, in O₂, CaO at 0.9 Å, Sn₂O at 1.2 Å, Ca at 1.4 Å", "YRh₂ ends, before relaxing and in one cell of its face, in Y, Rh₂ at 0.9 Å, Y at 1.9 Å, Rh₂ at 2.8 Å"], "other_endings": ["in the same DFT with YRh₂ ending in Rh₂, Y at 0.9 Å, Rh₂ at 1.9 Å, Y at 2.8 Å, which ranks 0.41 J/m² behind: electron barrier 0.99 eV, hole barrier 3.22 eV, dipole −0.58 eV and work of separation 2.41 J/m², with a bare work function of 4.32 eV for YRh₂ and Y–O nearest across (its joined cell's furthest atom, of Y, moved 0.72 Å)", "in the same DFT with YRh₂ ending in Rh, Y at 0.9 Å, Rh₂ at 1.9 Å, Y at 2.8 Å (the cut goes through a plane of Rh₂, and leaves it partly filled, with Rh), which ranks 0.74 J/m² behind: electron barrier 0.54 eV, hole barrier 3.66 eV, dipole −0.68 eV and work of separation 2.21 J/m², with a bare work function of 3.77 eV for YRh₂ and Y–O nearest across (its joined cell's furthest atom, of Y, moved 0.61 Å)"], "bonding": "shortest distance across 2.12 Å (Y–O, the film's atom first); contacts within 1.17 times their covalent radii and 0.7 Å of both atoms' shortest: Y–O 13.8 per nm² at 2.12–2.32 Å, Rh–O 3.5 per nm² at 2.19–2.40 Å, Rh–Sn 3.5 per nm² at 2.70–2.84 Å", "structure": {"cell_A": [[5.51, 0.0, 0.0], [0.0, 15.771, 0.0], [0.0, 0.0, 46.08]], "symbols": "O O Ca O Sn Sn O Ca O O O O Ca O Sn Sn O Ca O O O O Ca O Sn Sn O Ca O O O O Ca O Sn Sn O Ca O O O O Ca O Sn Sn O Ca O O O O Ca O Sn Sn O Ca O O O O Ca O Sn Sn O Ca O O O O Ca O Sn Sn O Ca O O O O Ca O Sn Sn O Ca O O O O Ca O Sn Sn O Ca O O O O Ca O Sn Sn O Ca O O O O Ca O Sn Sn O Ca O O O O Ca O Sn Sn O Ca O O O O Ca O Sn Sn O Ca O O Rh Rh Y Rh Rh Y Rh Rh Y Rh Rh Y Rh Rh Y Rh Rh Y Rh Rh Y Rh Rh Y Rh Rh Y Rh Rh Y Rh Rh Y Rh Rh Y Rh Rh Y Rh Rh Y Rh Rh Y Rh Rh Y Rh Rh Y Rh Rh Y Rh Rh Y Rh Rh Y Rh Rh Y", "substrate_atoms": 140, "positions_from_the_learned_potential_A": [[3.82, 3.8, 7.06], [3.82, 0.14, 7.06], [2.99, 5.92, 7.7], [0.67, 1.97, 7.72], [5.47, 0.09, 8.11], [5.47, 3.85, 8.11], [5.25, 5.91, 8.15], [2.87, 1.97, 8.08], [1.73, 4.33, 9.05], [1.73, 7.5, 9.05], [4.53, 3.56, 9.86], [4.53, 0.38, 9.86], [0.1, 5.91, 10.55], [2.2, 1.97, 10.57], [2.76, 0.02, 10.82], [2.76, 3.92, 10.82], [3.31, 5.91, 10.99], [5.47, 1.97, 11.22], [1.11, 4.37, 11.99], [1.12, 7.46, 11.99], [3.84, 3.52, 12.55], [3.84, 0.43, 12.55], [2.68, 5.91, 13.38], [0.57, 1.97, 13.47], [0.0, 0.0, 13.69], [0.0, 3.94, 13.69], [4.94, 5.91, 13.91], [2.83, 1.97, 13.99], [1.67, 4.37, 14.83], [1.67, 7.46, 14.83], [4.42, 3.52, 15.39], [4.42, 0.43, 15.39], [0.08, 5.91, 16.22], [2.19, 1.97, 16.31], [2.76, 0.0, 16.53], [2.76, 3.94, 16.53], [3.32, 5.91, 16.75], [5.43, 1.97, 16.84], [1.09, 4.37, 17.67], [1.09, 7.46, 17.67], [3.84, 3.52, 18.23], [3.84, 0.43, 18.23], [2.68, 5.91, 19.06], [0.57, 1.97, 19.15], [0.0, 0.0, 19.37], [0.0, 3.94, 19.37], [4.94, 5.91, 19.59], [2.83, 1.97, 19.68], [1.67, 4.37, 20.51], [1.67, 7.46, 20.51], [4.48, 3.45, 21.07], [4.43, 0.46, 21.14], [0.17, 5.83, 21.91], [2.23, 2.0, 22.2], [2.74, 15.77, 22.19], [2.84, 3.99, 22.13], [3.41, 5.94, 22.24], [5.47, 2.0, 22.7], [1.37, 4.31, 23.59], [1.17, 7.29, 23.41], [4.13, 3.82, 23.8], [3.73, 0.43, 24.03], [2.89, 5.82, 24.49], [0.64, 2.17, 25.26], [5.21, 15.46, 25.22], [0.16, 4.18, 25.53], [2.0, 5.16, 26.46], [2.83, 2.39, 24.76], [3.01, 2.64, 27.05], [2.92, 8.99, 27.07], [3.82, 11.69, 7.06], [3.82, 8.03, 7.06], [2.99, 13.8, 7.7], [0.67, 9.86, 7.72], [5.47, 7.98, 8.11], [5.47, 11.74, 8.11], [5.25, 13.8, 8.15], [2.87, 9.86, 8.08], [1.73, 12.21, 9.05], [1.73, 15.38, 9.05], [4.53, 11.44, 9.86], [4.53, 8.27, 9.86], [0.1, 13.8, 10.55], [2.2, 9.86, 10.57], [2.76, 7.9, 10.82], [2.76, 11.81, 10.82], [3.31, 13.8, 10.99], [5.47, 9.86, 11.22], [1.11, 12.26, 11.99], [1.12, 15.34, 11.99], [3.84, 11.4, 12.55], [3.84, 8.31, 12.55], [2.68, 13.8, 13.38], [0.57, 9.86, 13.47], [0.0, 7.89, 13.69], [0.0, 11.83, 13.69], [4.94, 13.8, 13.91], [2.83, 9.86, 13.99], [1.67, 12.25, 14.83], [1.67, 15.35, 14.83], [4.42, 11.4, 15.39], [4.42, 8.31, 15.39], [0.08, 13.8, 16.22], [2.19, 9.86, 16.31], [2.76, 7.89, 16.53], [2.76, 11.83, 16.53], [3.32, 13.8, 16.75], [5.43, 9.86, 16.84], [1.09, 12.25, 17.67], [1.09, 15.35, 17.67], [3.84, 11.4, 18.23], [3.84, 8.31, 18.23], [2.68, 13.8, 19.06], [0.57, 9.86, 19.15], [0.0, 7.89, 19.37], [0.0, 11.83, 19.37], [4.94, 13.8, 19.59], [2.83, 9.86, 19.68], [1.67, 12.25, 20.51], [1.67, 15.35, 20.51], [4.39, 11.44, 21.04], [4.45, 8.36, 21.11], [0.05, 13.76, 21.89], [2.21, 9.82, 22.07], [2.77, 7.87, 22.18], [2.74, 11.82, 22.19], [3.3, 13.82, 22.4], [5.46, 9.99, 22.46], [1.05, 12.21, 23.33], [1.0, 15.36, 23.42], [3.94, 11.32, 23.79], [3.75, 8.03, 24.07], [2.36, 13.76, 24.45], [0.51, 9.73, 24.69], [0.01, 7.83, 25.11], [5.41, 11.61, 25.36], [4.45, 13.55, 25.37], [2.7, 9.94, 25.04], [1.85, 12.03, 25.89], [2.67, 15.08, 27.29], [2.23, 13.54, 39.02], [2.23, 10.84, 39.02], [4.98, 14.83, 38.37], [0.83, 12.19, 37.33], [3.63, 12.2, 37.32], [2.23, 14.82, 36.46], [4.98, 10.85, 35.53], [4.99, 13.54, 35.53], [2.23, 12.2, 34.6], [3.61, 14.82, 33.68], [0.85, 14.82, 33.68], [4.99, 12.2, 32.79], [2.26, 13.48, 31.92], [2.36, 10.87, 31.86], [4.99, 14.86, 31.03], [0.92, 12.1, 30.13], [3.78, 12.26, 30.04], [2.23, 14.9, 29.5], [5.13, 11.02, 28.13], [5.49, 13.72, 28.46], [3.16, 12.92, 27.25], [2.23, 8.29, 39.02], [2.23, 5.58, 39.02], [4.98, 9.57, 38.37], [0.83, 6.94, 37.33], [3.63, 6.94, 37.32], [2.23, 9.57, 36.46], [4.98, 5.59, 35.53], [4.99, 8.28, 35.53], [2.23, 6.94, 34.6], [3.61, 9.57, 33.68], [0.85, 9.57, 33.68], [4.99, 6.94, 32.79], [2.22, 8.28, 31.77], [2.2, 5.63, 31.78], [5.03, 9.52, 30.87], [0.75, 7.01, 29.92], [3.57, 6.91, 29.95], [2.29, 9.87, 28.96], [4.89, 5.62, 28.08], [4.83, 8.37, 28.14], [2.05, 7.07, 27.48], [2.23, 3.03, 39.02], [2.23, 0.32, 39.02], [4.98, 4.31, 38.37], [0.83, 1.68, 37.33], [3.63, 1.68, 37.32], [2.23, 4.31, 36.46], [4.98, 0.33, 35.53], [4.99, 3.02, 35.53], [2.23, 1.68, 34.6], [3.61, 4.31, 33.68], [0.85, 4.31, 33.68], [4.99, 1.68, 32.79], [2.12, 3.07, 31.75], [2.19, 0.46, 31.95], [4.96, 4.35, 30.72], [0.76, 1.68, 29.95], [3.6, 1.72, 30.15], [2.21, 4.08, 28.55], [4.55, 0.27, 28.23], [4.82, 2.93, 28.15], [1.46, 1.17, 27.18]], "relaxed_positions_A": [[3.82, 3.8, 7.06], [3.82, 0.14, 7.06], [2.99, 5.92, 7.7], [0.67, 1.97, 7.72], [5.47, 0.09, 8.11], [5.47, 3.85, 8.11], [5.25, 5.91, 8.15], [2.87, 1.97, 8.08], [1.73, 4.33, 9.05], [1.73, 7.5, 9.05], [4.53, 3.56, 9.86], [4.53, 0.38, 9.86], [0.1, 5.91, 10.55], [2.2, 1.97, 10.57], [2.76, 0.02, 10.82], [2.76, 3.92, 10.82], [3.31, 5.91, 10.99], [5.47, 1.97, 11.22], [1.11, 4.37, 11.99], [1.12, 7.46, 11.99], [3.84, 3.52, 12.55], [3.84, 0.43, 12.55], [2.68, 5.91, 13.38], [0.57, 1.97, 13.47], [0.0, 0.0, 13.69], [0.0, 3.94, 13.69], [4.94, 5.91, 13.91], [2.83, 1.97, 13.99], [1.67, 4.37, 14.83], [1.67, 7.46, 14.83], [4.42, 3.52, 15.39], [4.42, 0.43, 15.39], [0.08, 5.91, 16.22], [2.19, 1.97, 16.31], [2.76, 0.0, 16.53], [2.76, 3.94, 16.53], [3.32, 5.91, 16.75], [5.43, 1.97, 16.84], [1.09, 4.37, 17.67], [1.09, 7.46, 17.67], [3.84, 3.52, 18.23], [3.84, 0.43, 18.23], [2.68, 5.91, 19.06], [0.57, 1.97, 19.15], [0.0, 0.0, 19.37], [0.0, 3.94, 19.37], [4.94, 5.91, 19.59], [2.83, 1.97, 19.68], [1.67, 4.37, 20.51], [1.67, 7.46, 20.51], [4.46, 3.47, 21.05], [4.41, 0.46, 21.09], [0.16, 5.81, 21.94], [2.18, 1.96, 22.16], [2.74, 15.77, 22.18], [2.81, 3.97, 22.14], [3.41, 5.95, 22.25], [5.48, 2.28, 22.85], [1.27, 4.3, 23.39], [1.14, 7.33, 23.37], [3.96, 3.77, 23.82], [3.64, 0.4, 24.03], [2.75, 5.72, 24.49], [0.5, 2.32, 25.43], [5.18, 15.39, 25.07], [0.01, 4.23, 26.19], [2.03, 5.02, 26.59], [2.71, 2.35, 24.86], [2.87, 2.19, 27.13], [2.77, 8.91, 27.24], [3.82, 11.69, 7.06], [3.82, 8.03, 7.06], [2.99, 13.8, 7.7], [0.67, 9.86, 7.72], [5.47, 7.98, 8.11], [5.47, 11.74, 8.11], [5.25, 13.8, 8.15], [2.87, 9.86, 8.08], [1.73, 12.21, 9.05], [1.73, 15.38, 9.05], [4.53, 11.44, 9.86], [4.53, 8.27, 9.86], [0.1, 13.8, 10.55], [2.2, 9.86, 10.57], [2.76, 7.9, 10.82], [2.76, 11.81, 10.82], [3.31, 13.8, 10.99], [5.47, 9.86, 11.22], [1.11, 12.26, 11.99], [1.12, 15.34, 11.99], [3.84, 11.4, 12.55], [3.84, 8.31, 12.55], [2.68, 13.8, 13.38], [0.57, 9.86, 13.47], [0.0, 7.89, 13.69], [0.0, 11.83, 13.69], [4.94, 13.8, 13.91], [2.83, 9.86, 13.99], [1.67, 12.25, 14.83], [1.67, 15.35, 14.83], [4.42, 11.4, 15.39], [4.42, 8.31, 15.39], [0.08, 13.8, 16.22], [2.19, 9.86, 16.31], [2.76, 7.89, 16.53], [2.76, 11.83, 16.53], [3.32, 13.8, 16.75], [5.43, 9.86, 16.84], [1.09, 12.25, 17.67], [1.09, 15.35, 17.67], [3.84, 11.4, 18.23], [3.84, 8.31, 18.23], [2.68, 13.8, 19.06], [0.57, 9.86, 19.15], [0.0, 7.89, 19.37], [0.0, 11.83, 19.37], [4.94, 13.8, 19.59], [2.83, 9.86, 19.68], [1.67, 12.25, 20.51], [1.67, 15.35, 20.51], [4.4, 11.43, 21.04], [4.44, 8.39, 21.09], [0.06, 13.73, 21.87], [2.22, 9.81, 22.04], [2.79, 7.86, 22.19], [2.76, 11.8, 22.21], [3.33, 13.81, 22.42], [5.48, 10.02, 22.54], [1.08, 12.18, 23.28], [0.97, 15.27, 23.37], [3.91, 11.28, 23.86], [3.73, 7.99, 24.15], [2.32, 13.67, 24.45], [0.5, 9.71, 24.77], [0.04, 7.76, 25.1], [5.33, 11.51, 25.59], [4.38, 13.53, 25.46], [2.69, 9.89, 25.17], [1.78, 12.01, 25.99], [2.39, 15.04, 27.44], [2.26, 13.72, 39.31], [2.26, 11.01, 39.31], [5.01, 15.0, 38.67], [0.86, 12.37, 37.62], [3.66, 12.37, 37.62], [2.26, 15.0, 36.76], [5.02, 11.02, 35.83], [5.02, 13.71, 35.83], [2.26, 12.37, 34.89], [3.64, 15.0, 33.97], [0.89, 15.0, 33.97], [5.02, 12.37, 33.08], [2.28, 13.64, 32.22], [2.3, 11.01, 32.07], [5.02, 15.04, 31.29], [0.9, 12.35, 30.35], [3.68, 12.41, 30.33], [2.25, 14.98, 29.67], [5.08, 11.31, 28.36], [5.19, 14.11, 28.79], [3.12, 13.0, 27.32], [2.26, 8.46, 39.31], [2.26, 5.75, 39.31], [5.01, 9.75, 38.67], [0.86, 7.11, 37.62], [3.66, 7.11, 37.62], [2.26, 9.74, 36.76], [5.02, 5.77, 35.83], [5.02, 8.45, 35.83], [2.26, 7.11, 34.89], [3.64, 9.74, 33.97], [0.89, 9.74, 33.97], [5.02, 7.11, 33.08], [2.21, 8.48, 32.05], [2.24, 5.78, 32.06], [4.98, 9.76, 31.04], [0.8, 7.22, 30.27], [3.56, 7.14, 30.31], [2.21, 9.95, 29.06], [4.87, 5.77, 28.48], [4.81, 8.52, 28.45], [2.02, 6.98, 27.71], [2.26, 3.2, 39.31], [2.26, 0.5, 39.31], [5.01, 4.49, 38.67], [0.86, 1.85, 37.62], [3.66, 1.86, 37.62], [2.26, 4.49, 36.76], [5.02, 0.51, 35.83], [5.02, 3.2, 35.83], [2.26, 1.86, 34.89], [3.64, 4.48, 33.97], [0.89, 4.49, 33.97], [5.02, 1.86, 33.08], [2.25, 3.22, 32.09], [2.27, 0.56, 32.26], [5.09, 4.53, 31.02], [0.92, 1.75, 30.39], [3.71, 1.82, 30.49], [2.46, 3.8, 28.52], [4.07, 0.71, 28.2], [5.17, 3.16, 28.64], [1.03, 1.05, 27.24]], "largest_force_eV_per_A": 0.078}, "notes_on_the_results": {"warnings": ["The joined cell has rearranged, moving an atom of O in CaSnO₃ by 3.1 Å and an atom of Y in YRh₂ by 1.5 Å, and another search could end elsewhere.", "The crystals have begun to react or mix, and the values include that. These atoms have lost at least half of their shortest bonds to their own crystal, and are bonded to the other: 1 Sn of CaSnO₃ (from O to Rh), 2 O of CaSnO₃ (from Sn to Y) and 1 O of CaSnO₃ (from Ca to Y)."]}, "run_times": ["structure search with the learned potential PET-MAD and D3 (203 atoms): 750 s on 16 vCPUs (AMD EPYC).", "r²SCAN+rVV10 potentials and edges of a bulk crystal in our DFT code (20 atoms): 6 s on 16 vCPUs (AMD EPYC).", "HSE06 band edges of a bulk crystal in our DFT code (20 atoms): 8 s on 60 vCPUs (AMD EPYC).", "r²SCAN+rVV10 relaxation of a slab in our DFT code, 8 runs (63 to 203 atoms): 111 to 3,960 s each on 16 vCPUs (AMD EPYC, Intel Xeon).", "r²SCAN+rVV10 single point of a slab in our DFT code, 3 runs (203 atoms): 279 to 469 s each on 60 vCPUs (Intel Xeon).", "r²SCAN+rVV10 single point of a slab in our DFT code, 4 runs (63 to 140 atoms): 31 to 168 s each on 16 vCPUs (AMD EPYC)."]}